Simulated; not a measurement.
{"material": "C2/m TaTe₂(20-1) on P4₂/nmc ZrO₂(101)", "family": "metals on semiconductors and insulators", "design": {"substrate": "ZrO2 P4_2/nmc", "film": "TaTe2", "fit": 1}, "method": "One abrupt interface between two stoichiometric slabs in vacuum, at 0 K, with the film strained to the substrate. Indices are on the axes of each space group's standard setting. Each crystal was relaxed beforehand in r²SCAN+rVV10 in VASP. The learned potential PET-MAD ranked its faces and endings, and with D3 chose the arrangement, and but for magnetic metals and some other magnets set the film's thinning and inner displacements and each slab's far face, which DFT holds as they are. r²SCAN+rVV10 in our DFT code (PAW, 480 eV, dipole correction) relaxed up to 6 Å on each side of the interface, and the same atoms of each slab alone, for up to three pairs of endings. The values are those of the pair with the highest work of separation less the cost of its two cuts, which is the potential's less what the bare slabs gain in DFT. Band edges are those of the unstrained bulk crystals in HSE06, plus any spin–orbit shift from r²SCAN in VASP, lined up by the atoms' potentials in each slab's middle, and followed to the interface along any field there.", "check_against_measurements": {"summary": "The barriers were compared with published measurements on 249 pairs, whatever face was measured and with a pair's two barriers related by its measured gap, and were 0.45 eV off for electrons and 0.53 for holes (root mean square), with the largest misses on wide gaps. Their differences between two substrates under one metal beat predicting none, though for electrons only narrowly without the gaps of over 5 eV, but those between two metals on one substrate didn't: they were 0.44 eV off against 0.38, though 70% of those measured at 0.2 eV or more had the right sign. The works were compared with those of 62 pairs, mostly from liquid drops on ceramics or glass and then raised by 28% (the median by which the solid metals' calculated surface energies exceed their liquids' measured surface tensions), and were 0.76 J/m² too high on average, most of all on nitrides, SiC and diamond, and their differences were worse than predicting none (1.04 against 0.54 J/m²). The dipole is unchecked. Where two metals' barriers were calculated to differ by 0.65 eV or more, the measured difference was typically a third of that, so a ranking of metals is the calculation's, and may not hold in real contacts. The 25 electron barriers that were calculated at 0.6 eV or less, with 1.5 eV or more for holes, were 0.5 eV too low on average. About a fifth of the library was added after this comparison: most of its magnets, ordered alloys and semimetals, every crystal of over 24 atoms, and those with Pr, Nd or a noble gas. Eleven electron barriers with those metals, seven of them Cr's, were then 0.77 eV off, or 0.43 without Cr on BN, which was 2.2 eV too low. Three more were stopped unfinished.", "properties": {"electron barrier": {"bar": "missed, with an error in a change of substrate of 0.63 eV, against a bar of 0.40 and 1.31 for predicting no change", "least_change_taken_as_resolved": "0.65 eV"}, "hole barrier": {"bar": "missed, with an error in a change of substrate of 0.80 eV, against a bar of 0.40 and 1.71 for predicting no change", "least_change_taken_as_resolved": "0.8 eV"}}, "failed": {"a barrier's change between two metals on one substrate": "an error of 0.44 eV, against a bar of 0.40 and 0.38 for predicting no change", "work of separation": "an error in a change of 1.04 J/m², against a bar of 0.45 and 0.54 for predicting no change"}}, "known_limit": "Against measurements of liquid metals on crystals with a gap, this method's works of separation did worse than predicting no change. They are those of ideal, clean faces, and can be many times the measured ones, above all on diamond, SiC and nitrides.", "warnings": ["Nothing tests how far the two crystals would react in time, or whether this interface could be grown. Other faces, endings or oxygen contents can give very different values."], "substrate": {"formula": "ZrO2", "space_group": "P4_2/nmc", "lattice_lengths_A": [3.596, 3.596, 5.201], "face": "(101)", "cells_in_the_ending": 1, "outer_planes_before_relaxing": "O₂, Zr₂ at 0.9 Å, O₂ at 1.6 Å, O₂ at 3.1 Å", "on_the_relaxed_bare_face": "each element's outermost atom lies at a depth of 0.0 Å for O and 0.8 Å for Zr", "hse06_gap_eV": 5.69, "r2scan_rvv10_gap_without_spin_orbit_coupling_eV": 4.58, "spin_orbit_coupling_included": true, "bare_ionisation_energy_eV": 8.26, "bare_electron_affinity_eV": 2.57}, "film": {"formula": "TaTe2", "space_group": "C2/m", "lattice_lengths_A": [14.91, 3.671, 9.456], "face": "(20-1)", "cells_in_the_ending": 1, "outer_planes_before_relaxing": "Te₂, Te at 0.6 Å, Ta₃ at 2.0 Å", "on_the_relaxed_bare_face": "each element's outermost atom lies at a depth of 0.0 Å for Te and 2.0 Å for Ta", "note": "The lattice lengths are the unstrained crystal's, and the bare levels the strained film's.", "bare_work_function_eV": 4.93}, "fit": "2 cells of TaTe₂(20-1) on 3 of ZrO₂(101), with [010] along [1-1-1], in 68.2 Å² and 162 atoms; the film is strained by −0.8% and −3.3% in the plane and +1.8% along its normal", "values": {"electron_barrier_eV": 2.85, "hole_barrier_eV": 2.84, "work_of_separation_J_per_m2": 0.48, "shortest_distance_across_A": 3.2, "interface_dipole_eV": -0.49}, "standard_errors": {}, "definitions": {"electron_barrier_eV": "The substrate's conduction edge less the Fermi level.", "hole_barrier_eV": "The Fermi level less the substrate's valence edge.", "work_of_separation_J_per_m2": "The energy to part the interface into two relaxed slabs, with the film still strained.", "shortest_distance_across_A": "The shortest distance between an atom of the substrate and one of the film.", "interface_dipole_eV": "How far joining raises the film's levels against the substrate's, from where a common vacuum level puts them."}, "search": ["the learned potential PET-MAD, with D3's dispersion, relaxed 32 placings, and has a work of separation of 0.61 J/m² for this one", "ZrO₂ ends, before relaxing and in one cell of its face, in O₂, Zr₂ at 0.9 Å, O₂ at 1.6 Å, O₂ at 3.1 Å", "TaTe₂ ends, before relaxing and in one cell of its face, in Te₂, Te at 0.6 Å, Ta₃ at 2.0 Å"], "other_endings": [], "bonding": "shortest distance across 3.20 Å (Te–O, the film's atom first); contacts within 1.17 times their covalent radii and 0.7 Å of both atoms' shortest: Te–Zr 5.9 per nm² at 3.32–3.52 Å", "structure": {"cell_A": [[3.596, 6.323, 0.0], [-7.192, 6.323, 0.0], [0.0, 0.0, 46.08]], "symbols": "O O Zr Zr O O O O Zr Zr O O O O Zr Zr O O O O Zr Zr O O O O Zr Zr O O O O Zr Zr O O O O Zr Zr O O O O Zr Zr O O O O Zr Zr O O O O Zr Zr O O O O Zr Zr O O O O Zr Zr O O O O Zr Zr O O O O Zr Zr O O O O Zr Zr O O O O Zr Zr O O O O Zr Zr O O O O Zr Zr O O O O Zr Zr O O O O Zr Zr O O O O Zr Zr O O Te Te Te Ta Ta Ta Te Te Te Te Te Te Ta Ta Ta Te Te Te Te Te Te Ta Ta Ta Te Te Te Te Te Te Ta Ta Ta Te Te Te", "substrate_atoms": 126, "positions_from_the_learned_potential_A": [[-5.41, 5.76, 6.69], [-3.59, 8.58, 6.9], [-3.58, 10.9, 7.63], [-1.8, 7.64, 7.52], [-1.79, 10.02, 8.2], [-3.6, 6.44, 8.46], [-1.8, 7.86, 9.6], [-3.59, 10.62, 9.87], [-3.59, 6.61, 10.52], [-1.8, 9.74, 10.46], [-5.39, 5.74, 11.09], [-3.6, 8.49, 11.37], [-1.8, 9.93, 12.55], [-3.6, 6.35, 12.85], [-3.6, 8.65, 13.44], [-5.39, 5.49, 13.44], [-1.8, 7.79, 14.03], [-3.6, 10.53, 14.32], [-5.39, 5.66, 15.51], [-3.6, 8.39, 15.8], [-3.6, 10.7, 16.4], [-1.8, 7.53, 16.4], [-1.8, 9.84, 16.99], [-3.6, 12.57, 17.28], [-1.8, 7.7, 18.47], [-3.6, 10.44, 18.76], [-3.6, 6.42, 19.35], [-1.8, 9.58, 19.35], [-5.39, 5.56, 19.95], [-3.6, 8.3, 20.24], [-1.81, 9.74, 21.43], [-3.59, 12.5, 21.71], [-3.58, 8.49, 22.32], [-5.39, 5.3, 22.29], [-1.79, 7.61, 22.93], [-3.62, 10.37, 23.18], [-5.47, 5.49, 24.34], [-3.58, 8.23, 24.61], [-3.61, 10.59, 25.25], [-1.76, 7.32, 25.17], [-1.79, 9.65, 25.84], [3.45, 6.11, 26.13], [1.78, 5.76, 6.69], [0.0, 2.26, 6.9], [0.02, 4.58, 7.63], [-5.4, 7.64, 7.52], [1.8, 3.7, 8.2], [-0.01, 0.11, 8.46], [-5.4, 7.86, 9.6], [0.0, 4.3, 9.87], [0.0, 0.29, 10.52], [1.8, 3.41, 10.46], [1.8, 5.74, 11.09], [-0.0, 2.17, 11.37], [1.8, 3.61, 12.55], [0.0, 0.02, 12.85], [0.0, 2.33, 13.44], [1.8, 5.49, 13.44], [-5.39, 7.79, 14.03], [0.0, 4.21, 14.32], [1.8, 5.66, 15.51], [0.0, 2.07, 15.8], [0.0, 4.37, 16.4], [-5.39, 7.53, 16.4], [1.8, 3.52, 16.99], [0.0, 6.25, 17.28], [-5.39, 7.7, 18.47], [0.0, 4.11, 18.76], [-0.0, 0.09, 19.35], [1.8, 3.26, 19.35], [1.8, 5.56, 19.95], [-0.0, 1.97, 20.24], [1.79, 3.41, 21.42], [0.0, 6.17, 21.71], [0.01, 2.15, 22.32], [1.8, 5.29, 22.27], [-5.37, 7.62, 22.92], [-0.01, 4.02, 23.18], [1.75, 5.47, 24.32], [0.02, 1.86, 24.61], [-0.01, 4.26, 25.26], [-5.33, 7.37, 25.17], [1.79, 3.32, 25.86], [-0.05, 6.12, 26.11], [-1.82, 5.76, 6.69], [0.0, 8.58, 6.9], [-3.58, 4.58, 7.63], [1.79, 7.64, 7.52], [-1.79, 3.7, 8.2], [-0.01, 6.44, 8.46], [1.79, 7.86, 9.6], [-3.59, 4.3, 9.87], [0.0, 6.61, 10.52], [-1.8, 3.41, 10.46], [-1.8, 5.74, 11.09], [-0.0, 8.49, 11.37], [-1.8, 3.61, 12.55], [0.0, 6.35, 12.85], [0.0, 8.65, 13.44], [-1.8, 5.49, 13.44], [1.8, 7.79, 14.03], [-3.6, 4.21, 14.32], [-1.8, 5.66, 15.51], [0.0, 8.39, 15.8], [-3.6, 4.37, 16.4], [1.8, 7.53, 16.4], [-1.8, 3.52, 16.99], [-3.6, 6.25, 17.28], [1.8, 7.7, 18.47], [-3.6, 4.11, 18.76], [0.0, 6.42, 19.35], [-1.8, 3.26, 19.35], [-1.8, 5.56, 19.95], [0.0, 8.3, 20.24], [-1.81, 3.41, 21.43], [-3.59, 6.16, 21.71], [0.01, 8.48, 22.33], [-1.79, 5.29, 22.27], [1.81, 7.62, 22.93], [-3.63, 4.04, 23.19], [-1.79, 5.46, 24.32], [0.01, 8.2, 24.61], [-3.59, 4.23, 25.25], [1.84, 7.32, 25.19], [-1.79, 3.31, 25.87], [-3.61, 6.12, 26.04], [-1.85, 9.54, 39.39], [-1.95, 3.27, 39.34], [3.52, 6.38, 38.9], [-5.08, 5.1, 37.45], [-0.08, 8.49, 37.38], [-0.47, 2.38, 37.32], [-5.48, 7.43, 35.9], [-3.59, 4.21, 35.43], [1.68, 7.44, 35.37], [-0.01, 0.01, 32.48], [-2.0, 9.59, 32.29], [-1.83, 3.17, 32.0], [0.28, 1.86, 30.49], [-3.75, 8.2, 30.48], [-0.4, 8.51, 30.49], [1.73, 7.41, 28.82], [-5.42, 7.39, 28.41], [-3.68, 4.23, 28.62], [-3.65, 6.38, 39.39], [-0.16, 6.43, 39.34], [1.72, 3.22, 38.9], [-3.29, 8.26, 37.45], [-1.88, 5.32, 37.38], [1.33, 5.54, 37.32], [-3.69, 10.59, 35.9], [-1.79, 7.37, 35.43], [-0.12, 4.28, 35.37], [1.78, 3.16, 32.38], [-3.72, 6.35, 32.56], [-0.07, 6.33, 32.13], [2.06, 5.21, 30.49], [-5.35, 5.54, 30.47], [-2.19, 5.55, 30.49], [-0.09, 4.23, 28.95], [-3.52, 10.46, 28.69], [-1.9, 7.39, 28.5]], "relaxed_positions_A": [[-5.41, 5.76, 6.69], [-3.59, 8.58, 6.9], [-3.58, 10.9, 7.63], [-1.8, 7.64, 7.52], [-1.79, 10.02, 8.2], [-3.6, 6.44, 8.46], [-1.8, 7.86, 9.6], [-3.59, 10.62, 9.87], [-3.59, 6.61, 10.52], [-1.8, 9.74, 10.46], [-5.39, 5.74, 11.09], [-3.6, 8.49, 11.37], [-1.8, 9.93, 12.55], [-3.6, 6.35, 12.85], [-3.6, 8.65, 13.44], [-5.39, 5.49, 13.44], [-1.8, 7.79, 14.03], [-3.6, 10.53, 14.32], [-5.39, 5.66, 15.51], [-3.6, 8.39, 15.8], [-3.6, 10.7, 16.4], [-1.8, 7.53, 16.4], [-1.8, 9.84, 16.99], [-3.6, 12.57, 17.28], [-1.8, 7.7, 18.47], [-3.6, 10.44, 18.76], [-3.6, 6.42, 19.35], [-1.8, 9.58, 19.35], [-5.39, 5.56, 19.95], [-3.6, 8.3, 20.24], [-1.8, 9.74, 21.43], [-3.59, 12.5, 21.71], [-3.58, 8.49, 22.32], [-5.39, 5.3, 22.29], [-1.79, 7.6, 22.93], [-3.61, 10.38, 23.18], [-5.45, 5.49, 24.35], [-3.58, 8.24, 24.6], [-3.61, 10.59, 25.26], [-1.76, 7.34, 25.17], [-1.79, 9.65, 25.84], [3.48, 6.12, 26.13], [1.78, 5.76, 6.69], [0.0, 2.26, 6.9], [0.02, 4.58, 7.63], [-5.4, 7.64, 7.52], [1.8, 3.7, 8.2], [-0.01, 0.11, 8.46], [-5.4, 7.86, 9.6], [0.0, 4.3, 9.87], [0.0, 0.29, 10.52], [1.8, 3.41, 10.46], [1.8, 5.74, 11.09], [-0.0, 2.17, 11.37], [1.8, 3.61, 12.55], [0.0, 0.02, 12.85], [0.0, 2.33, 13.44], [1.8, 5.49, 13.44], [-5.39, 7.79, 14.03], [0.0, 4.21, 14.32], [1.8, 5.66, 15.51], [0.0, 2.07, 15.8], [0.0, 4.37, 16.4], [-5.39, 7.53, 16.4], [1.8, 3.52, 16.99], [0.0, 6.25, 17.28], [-5.39, 7.7, 18.47], [0.0, 4.11, 18.76], [0.0, 0.09, 19.35], [1.8, 3.26, 19.35], [1.8, 5.56, 19.95], [0.0, 1.97, 20.24], [1.8, 3.41, 21.42], [0.0, 6.17, 21.71], [0.01, 2.15, 22.33], [1.8, 5.3, 22.28], [-5.37, 7.61, 22.92], [-0.01, 4.04, 23.18], [1.76, 5.47, 24.33], [0.02, 1.87, 24.61], [-0.0, 4.26, 25.27], [-5.34, 7.37, 25.17], [1.8, 3.32, 25.86], [-0.04, 6.14, 26.11], [-1.82, 5.76, 6.69], [0.0, 8.58, 6.9], [-3.58, 4.58, 7.63], [1.79, 7.64, 7.52], [-1.79, 3.7, 8.2], [-0.01, 6.44, 8.46], [1.79, 7.86, 9.6], [-3.59, 4.3, 9.87], [0.0, 6.61, 10.52], [-1.8, 3.41, 10.46], [-1.8, 5.74, 11.09], [-0.0, 8.49, 11.37], [-1.8, 3.61, 12.55], [0.0, 6.35, 12.85], [0.0, 8.65, 13.44], [-1.8, 5.49, 13.44], [1.8, 7.79, 14.03], [-3.6, 4.21, 14.32], [-1.8, 5.66, 15.51], [0.0, 8.39, 15.8], [-3.6, 4.37, 16.4], [1.8, 7.53, 16.4], [-1.8, 3.52, 16.99], [-3.6, 6.25, 17.28], [1.8, 7.7, 18.47], [-3.6, 4.11, 18.76], [0.0, 6.42, 19.35], [-1.8, 3.26, 19.35], [-1.8, 5.56, 19.95], [0.0, 8.3, 20.24], [-1.81, 3.41, 21.43], [-3.59, 6.17, 21.71], [0.02, 8.48, 22.33], [-1.79, 5.3, 22.28], [1.81, 7.61, 22.93], [-3.62, 4.05, 23.19], [-1.79, 5.46, 24.33], [0.02, 8.21, 24.6], [-3.59, 4.24, 25.25], [1.84, 7.33, 25.2], [-1.79, 3.31, 25.87], [-3.61, 6.14, 26.05], [-1.91, 9.61, 39.45], [-2.02, 3.34, 39.4], [3.46, 6.45, 38.96], [-5.15, 5.17, 37.51], [-0.15, 8.55, 37.44], [-0.53, 2.45, 37.38], [-5.55, 7.5, 35.97], [-3.65, 4.27, 35.49], [1.62, 7.51, 35.44], [0.02, -0.02, 32.53], [-1.97, 9.56, 32.37], [-1.82, 3.16, 32.09], [0.29, 1.9, 30.59], [-3.78, 8.16, 30.58], [-0.38, 8.59, 30.53], [1.74, 7.36, 28.96], [-5.44, 7.39, 28.48], [-3.66, 4.24, 28.62], [-3.71, 6.45, 39.45], [-0.22, 6.5, 39.4], [1.66, 3.29, 38.96], [-3.35, 8.33, 37.51], [-1.95, 5.39, 37.44], [1.27, 5.61, 37.38], [-3.75, 10.66, 35.97], [-1.85, 7.44, 35.49], [-0.18, 4.34, 35.44], [1.8, 3.12, 32.52], [-3.65, 6.32, 32.65], [-0.04, 6.34, 32.13], [2.04, 5.12, 30.59], [-5.29, 5.55, 30.56], [-2.17, 5.47, 30.56], [-0.07, 4.19, 28.99], [-3.52, 10.47, 28.77], [-1.89, 7.38, 28.58]], "largest_force_eV_per_A": 0.054}, "run_times": ["structure search with the learned potential PET-MAD and D3 (162 atoms): 442 s on 16 vCPUs (AMD EPYC).", "r²SCAN+rVV10 potentials and edges of a bulk crystal in our DFT code (6 atoms): 4 s on 16 vCPUs (AMD EPYC).", "HSE06 band edges of a bulk crystal in our DFT code (6 atoms): 6 s on 16 vCPUs (AMD EPYC).", "r²SCAN+rVV10 relaxation of a slab in our DFT code, 3 runs (36 to 162 atoms): 55 to 496 s each on 16 vCPUs (AMD EPYC).", "r²SCAN+rVV10 single point of a slab in our DFT code (162 atoms): 214 s on 60 vCPUs (AMD EPYC).", "r²SCAN+rVV10 single point of a slab in our DFT code, 2 runs (36 to 126 atoms): 49 to 184 s each on 16 vCPUs (AMD EPYC, Intel Xeon)."]}